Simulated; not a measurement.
{"series": "Local modes of C_Si–C_Si in 3C-SiC, by charge", "what_changes": "the charge", "about": "These values are gathered from the members' own records, and the series may have further members that aren't given here. A pair of members is compared in the methods that have both. The methods disagree on it if two put it in opposite orders, each by more than any stated margin, and it's otherwise too close to tell if one is within that margin. Signs are counted likewise. A percentage is null where the mean size is within the margin. Agreement between methods doesn't show that they're right.", "quantities": [{"quantity": "the harmonic wavenumber of the highest local vibrational mode of the defect's light atoms and their neighbours, in cm⁻¹", "methods_and_checks": ["Plane-wave PAW DFT in VASP, by finite displacements, in cells of 64 to 224 sites. Each method relaxes the defect itself, on one fixed lattice. A mode counts as local only outside the host's phonon bands, so a defect with none may still vibrate faster than one whose mode lies in a gap between them. Another method's value is for the mode that is highest in r²SCAN, though it may not be that method's own highest. It's r²SCAN's value times their ratio, which may be from a smaller cell or fewer k-points. A small v is a vacancy. For modes of heavier atoms, r²SCAN passed a check against 45 measured lines in semiconductors, with none in an oxide. It found no mode for one. Its harmonic values of the rest were 2.0% off on average and 9% at worst, and its changes between defects in one host were 8% off, with the right sign in 269 of the 270 that were over 3%. HSE06 was about 2% off, and PBEsol and RPBE 3 to 4% too low."], "members": [{"member": "+1", "note": "In r²SCAN it lies 3% above the host's phonon bands, but so near them that the longest longitudinal optical waves, which the cell lacks, may reach it. The light atom with the largest share is C (52%), which is nearest to C at 1.54 Å and C at 1.54 Å.", "r²SCAN": 994.0, "HSE06": 1029.0, "PBEsol": 994.0, "RPBE": 987.0}, {"member": "+2", "note": "In r²SCAN it lies 15% above the host's phonon bands. The light atom with the largest share is C (53%), which is nearest to C at 1.48 Å and C at 1.61 Å. Its form may be metastable in r²SCAN.", "r²SCAN": 1112.0, "HSE06": 1197.0}], "agreement": {"margin": 10.0, "all methods": {"on_each_member's_sign": {"agree": 2, "disagree": 0}, "on_each_pair's_order": {"agree": 1, "disagree": 0}}, "HSE06 against r²SCAN": {"on_each_member's_sign": {"agree": 2, "disagree": 0}, "on_each_pair's_order": {"agree": 1, "disagree": 0}, "mean_difference": 60.0, "mean_absolute_difference_as_percent_of_the_mean_size": 5.7, "mean_absolute_difference_in_changes_between_members_as_percent_of_their_mean_size": 42.4}}}]}